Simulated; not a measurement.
{"series": "Adsorption of the methylaluminium chlorides on GaN(10-10), with one F on each top Ga and one H on each top N", "what_changes": "the number of Cl", "about": "These values are gathered from the members' own records, and the series may have further members that aren't given here. A pair of members is compared in the methods that have both. The methods disagree on it if two put it in opposite orders, each by more than any stated margin, and it's otherwise too close to tell if one is within that margin. Signs are counted likewise. A percentage is null where the mean size is within the margin. Agreement between methods doesn't show that they're right.", "quantities": [{"quantity": "adsorption energy, in eV", "methods_and_checks": ["Plane-wave PAW DFT, with one adsorbate in a periodic slab's cell. A learned potential proposed the poses, r²SCAN+rVV10 relaxed the best, and the other functionals took its lowest structure, which they relaxed again on metals and left as it was elsewhere, so another form may be lower in them. Each value is for the lowest structure found in which the adsorbate stays whole, counted from the clean slab and the free adsorbate, and is negative for binding. A member that reacted in every start, or in effect in its lowest structure, is missing. Reactions weren't searched for and no barrier was calculated, so a member with no remark on a lower product may be only metastable too. Members can also differ in their cell, as each one's coverage shows, and unlike surfaces in their slab's thickness and in how fully they're ended."], "members": [{"member": "AlMe3", "note": "1.0 per nm²; Al bonded to the surface's F at 1.96 Å; counted from the monomer, though its vapour can be largely dimers; the search also met a lower product of a reaction, at -2.74 eV in r²SCAN+rVV10; its class is unchecked against measurements", "r²SCAN+rVV10": -1.14, "rev-vdW-DF2": -0.89, "RPBE-D3": -0.86, "HSE06-D3": -1.14, "ωB97M-V": -1.14}, {"member": "AlMe2Cl", "note": "1.0 per nm²; Al bonded to the surface's F at 1.89 Å, hydrogen-bonded; counted from the monomer, though its vapour can be largely dimers; the search also met a lower product of a reaction, at -2.63 eV in r²SCAN+rVV10; its class is unchecked against measurements", "r²SCAN+rVV10": -1.41, "rev-vdW-DF2": -1.16, "RPBE-D3": -1.1, "HSE06-D3": -1.43, "ωB97M-V": -1.42}, {"member": "AlCl3", "note": "1.0 per nm²; Al bonded to the surface's F at 1.82 Å, hydrogen-bonded; counted from the monomer, though its vapour can be largely dimers; the search also met a lower product of a reaction, at -2.37 eV in r²SCAN+rVV10; its class is unchecked against measurements", "r²SCAN+rVV10": -1.68, "rev-vdW-DF2": -1.39, "RPBE-D3": -1.34, "HSE06-D3": -1.72, "ωB97M-V": -1.69}], "agreement": {"margin": 0.05, "all methods": {"on_each_member's_sign": {"agree": 3, "disagree": 0}, "on_each_pair's_order": {"agree": 3, "disagree": 0}}, "rev-vdW-DF2 against r²SCAN+rVV10": {"on_each_member's_sign": {"agree": 3, "disagree": 0}, "on_each_pair's_order": {"agree": 3, "disagree": 0}, "mean_difference": 0.263, "mean_absolute_difference_as_percent_of_the_mean_size": 18.7, "mean_absolute_difference_in_changes_between_members_as_percent_of_their_mean_size": 7.4}, "RPBE-D3 against r²SCAN+rVV10": {"on_each_member's_sign": {"agree": 3, "disagree": 0}, "on_each_pair's_order": {"agree": 3, "disagree": 0}, "mean_difference": 0.31, "mean_absolute_difference_as_percent_of_the_mean_size": 22.0, "mean_absolute_difference_in_changes_between_members_as_percent_of_their_mean_size": 11.1}, "HSE06-D3 against r²SCAN+rVV10": {"on_each_member's_sign": {"agree": 3, "disagree": 0}, "on_each_pair's_order": {"agree": 3, "disagree": 0}, "mean_difference": -0.02, "mean_absolute_difference_as_percent_of_the_mean_size": 1.4, "mean_absolute_difference_in_changes_between_members_as_percent_of_their_mean_size": 7.4}, "ωB97M-V against r²SCAN+rVV10": {"on_each_member's_sign": {"agree": 3, "disagree": 0}, "on_each_pair's_order": {"agree": 3, "disagree": 0}, "mean_difference": -0.00667, "mean_absolute_difference_as_percent_of_the_mean_size": 0.5, "mean_absolute_difference_in_changes_between_members_as_percent_of_their_mean_size": 1.9}}}]}